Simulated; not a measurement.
{"formula": "Ca2Te3O8", "space_group": "C2/c", "property": "orbital make-up of the electronic states", "method": {"name": "r²SCAN, with Löwdin's projections of the states", "program": "our DFT code", "known_error": "In our tests on 61 crystals, our DFT code and VASP agreed within 0.05 eV on a centre and 1 point on a share nine times in ten, but another choice of orbitals often changes a share by 10 to 60% of itself, and typically moves a centre by 0.1 eV, or by 0.3 for an early metal's d and 0.7 for a metal's p."}, "notes": ["Our DFT code projects the states on free atoms' orbitals, made orthogonal by Löwdin's method, and our own script averages over energy, so counts and shares are approximate.", "A shell's centre is the mean energy of the middle 80% of its filled states, over all its element's atoms, and its marks are the means around their 10% and 90% points. Its count includes its share of the bonds, so a formally empty shell has one too.", "What a shell has below the lowest energy that is counted, as in the 2s bands of N, O and F, is left out, so its count can be short.", "Energies are from the valence-band top, and states are counted down to −12 eV, or −17 for Te 5s. A shell may have gaps between its marks, so its centre is a mean and needn't be a level. Weight in a distant band can pull a mark far out, and the centre too.", "The shares of the highest filled and the lowest empty state are means over any states that are degenerate with them. Those within 0.3 eV can differ, since a flatter band nearby can outweigh that state.", "The rest of the states lies in shells that aren't named, such as most elements' outer s, or in no orbital, as between the atoms. Most metals' empty p shells aren't projected on, so their neighbours' counts and shares take in part of that weight.", "The empty d shell of Ca is projected on for the shares, and not for the counts.", "The d shell of Ca is wide enough to take in part of the neighbours' states, so its weight in the filled states can be too high.", "These states are calculated without spin–orbit coupling, which would split Te 5p.", "The remaining notes are on the crystal's structure and ground state.", "The gap in r²SCAN is typically 20 to 30% too narrow, by our tests."], "caution": "The crystal's structure or ground state is in some doubt; see the notes after the results.", "structure": {"cell": {"a": 13.518, "b": 5.774, "c": 12.435, "beta": 96.18}, "sites": [["Ca", "8f", 0.2272, 0.1898, 0.3534], ["Te", "4e", 0, 0.8813, 0.25], ["Te", "8f", 0.1417, 0.1729, 0.0648], ["O", "8f", 0.0666, 0.0786, 0.3509], ["O", "8f", 0.1199, 0.0971, 0.6522], ["O", "8f", 0.1973, 0.3447, 0.1825], ["O", "8f", 0.244, 0.4835, 0.974]], "relaxed_in": "r²SCAN", "starting_structure": "a guess, made by putting other elements into another crystal's structure, and relaxing or resizing it with learned potentials"}, "values": {"filled_shells": {"Te 5s": {"electrons_per_atom": 1.3, "centre_eV": -7.84, "lower_mark_eV": -9.9, "upper_mark_eV": -0.8}, "Te 5p": {"electrons_per_atom": 1.9, "centre_eV": -3.73, "lower_mark_eV": -5.7, "upper_mark_eV": -0.9}, "O 2p": {"electrons_per_atom": 5.1, "centre_eV": -2.12, "lower_mark_eV": -5.1, "upper_mark_eV": -0.5}}, "shares_within_0.3_eV_of_the_valence_band_top_percent": {"O 2p": 74, "Te 5p": 12, "Te 5s": 9, "Ca 3d": 1, "the rest": 3}, "shares_within_0.3_eV_of_the_conduction_band_bottom_percent": {"Te 5p": 54, "O 2p": 17, "Ca 3d": 4, "Te 5s": 2, "the rest": 23}, "shares_of_the_highest_filled_state_percent": {"O 2p": 72, "Te 5p": 14, "Te 5s": 11, "Ca 3d": 1, "the rest": 3}, "shares_of_the_lowest_empty_state_percent": {"Te 5p": 54, "O 2p": 17, "Ca 3d": 4, "Te 5s": 2, "the rest": 24}}, "ground_state": {"method": "r²SCAN", "program": "our DFT code", "energy_above_hull_meV_per_atom": 16, "magnetic_order": "none"}, "notes_on_the_results": {"notes": ["The remaining notes are on the crystal's structure and ground state.", "Another structure of this formula, one built by analogy with a form of Pb₂Te₃O₈, in space group Cmcm, lies 12 meV per atom below the crystal."]}, "run_times": {"this_property": ["Our DFT code, r²SCAN single point with density of states, 2 runs (26 atoms, 75 k-points, 605-point k-mesh for the density of states): 77 s to 2.5 min each on 16 vCPUs (AMD EPYC).", "Of these, the runs added for the analysis of the shells (methods run: r²SCAN) used 21 vCPU-minutes.", "Of these, the runs added for the analysis of the band edges (methods run: r²SCAN) used 40 vCPU-minutes.", "A calculation may also rest on runs that weren't added for it."]}}